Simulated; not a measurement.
{"series": "Wet etching by OH⁻, with 3 further water molecules: Si(OH)–OSi(OH)₃, with OH or OSi(OH)₃ on the centre", "what_changes": "the number of OSi(OH)₃ groups on the centre", "about": "These values are gathered from the members' own records, and the series may have further members that aren't given here. A pair of members is compared in the methods that have both. The methods disagree on it if two put it in opposite orders, each by more than any stated margin, and it's otherwise too close to tell if one is within that margin. Signs are counted likewise. A percentage is null where the mean size is within the margin. Agreement between methods doesn't show that they're right.", "quantities": [{"quantity": "the free-energy barrier at 25 °C, in kJ/mol, as the largest rise from the separate reactants, their complex or an intermediate", "methods_and_checks": ["Each cluster is a free molecule, whose name gives the bond that breaks after a dash, or as atoms 1 and 2 of its SMILES, and one step's rate isn't a film's etch rate. The functionals' values are def2-TZVPD single points by PySCF 2.15.1, in SMD water unless another continuum is named, on B3LYP-D4's structures, which a learned potential proposed, and with B3LYP-D4's vibrations. Any CCSD(T) is Psi4 1.11's DLPNO, with MP2's correction to the basis limit and ωB97M-V's solvation. The separate reactants are the cluster alone, and the etchant with its waters, each at 1 mol/L but for water, which is pure. Every method's barrier is along the path whose top is the lowest found by ωB97M-V, though it may start from a minimum beside that path, and every method's highest free energy is on that same path, which needn't be the lowest by the other methods. These calculations missed their check against measurements. ωB97M-V's barriers are 13 kJ/mol (17%) off on average for molecules in water, and order 49 of 53 clearly different pairs rightly, but its differences are about as far off as the measured ones are large. Against films' etch rates it's 27 kJ/mol (30%) off for Si, Ge and their compounds, and 44 (54%) too low for metals' oxides. It orders only 24 of 35 clear pairs of films rightly, and wrongly makes nitride faster than silica in dilute HF, and Ge slower than Si in H₂O₂.", "Water's own path also runs in such a bath, so a barrier above water's doesn't mean that this etchant slows the step."], "members": [{"member": "Si(OSi(OH)₃)(OH)₂–OSi(OH)₃", "note": "Associative.", "ωB97M-V": 50.9, "PBE0-D3(BJ)": 62.3, "r²SCAN-D4": 57.8, "LC-ωPBE-D3(BJ)": 57.0, "ωB97M-V in C-PCM": 49.4}, {"member": "Si(OSi(OH)₃)₂(OH)–OSi(OH)₃", "note": "Associative.", "ωB97M-V": 62.8, "PBE0-D3(BJ)": 73.8, "r²SCAN-D4": 70.6, "LC-ωPBE-D3(BJ)": 69.0, "ωB97M-V in C-PCM": 62.6}], "agreement": {"margin": 4.0, "all methods": {"on_each_member's_sign": {"agree": 2, "disagree": 0}, "on_each_pair's_order": {"agree": 1, "disagree": 0}}, "PBE0-D3(BJ) against ωB97M-V": {"on_each_member's_sign": {"agree": 2, "disagree": 0}, "on_each_pair's_order": {"agree": 1, "disagree": 0}, "mean_difference": 11.2, "mean_absolute_difference_as_percent_of_the_mean_size": 19.7, "mean_absolute_difference_in_changes_between_members_as_percent_of_their_mean_size": 3.4}, "r²SCAN-D4 against ωB97M-V": {"on_each_member's_sign": {"agree": 2, "disagree": 0}, "on_each_pair's_order": {"agree": 1, "disagree": 0}, "mean_difference": 7.35, "mean_absolute_difference_as_percent_of_the_mean_size": 12.9, "mean_absolute_difference_in_changes_between_members_as_percent_of_their_mean_size": 7.6}, "LC-ωPBE-D3(BJ) against ωB97M-V": {"on_each_member's_sign": {"agree": 2, "disagree": 0}, "on_each_pair's_order": {"agree": 1, "disagree": 0}, "mean_difference": 6.15, "mean_absolute_difference_as_percent_of_the_mean_size": 10.8, "mean_absolute_difference_in_changes_between_members_as_percent_of_their_mean_size": 0.8}, "ωB97M-V in C-PCM against ωB97M-V": {"on_each_member's_sign": {"agree": 2, "disagree": 0}, "on_each_pair's_order": {"agree": 1, "disagree": 0}, "mean_difference": -0.85, "mean_absolute_difference_as_percent_of_the_mean_size": 1.5, "mean_absolute_difference_in_changes_between_members_as_percent_of_their_mean_size": 10.9}}}, {"quantity": "the path's highest free energy above the separate reactants at 25 °C, in kJ/mol", "methods_and_checks": ["Each cluster is a free molecule, whose name gives the bond that breaks after a dash, or as atoms 1 and 2 of its SMILES, and one step's rate isn't a film's etch rate. The functionals' values are def2-TZVPD single points by PySCF 2.15.1, in SMD water unless another continuum is named, on B3LYP-D4's structures, which a learned potential proposed, and with B3LYP-D4's vibrations. Any CCSD(T) is Psi4 1.11's DLPNO, with MP2's correction to the basis limit and ωB97M-V's solvation. The separate reactants are the cluster alone, and the etchant with its waters, each at 1 mol/L but for water, which is pure. Every method's barrier is along the path whose top is the lowest found by ωB97M-V, though it may start from a minimum beside that path, and every method's highest free energy is on that same path, which needn't be the lowest by the other methods. These calculations missed their check against measurements. ωB97M-V's barriers are 13 kJ/mol (17%) off on average for molecules in water, and order 49 of 53 clearly different pairs rightly, but its differences are about as far off as the measured ones are large. Against films' etch rates it's 27 kJ/mol (30%) off for Si, Ge and their compounds, and 44 (54%) too low for metals' oxides. It orders only 24 of 35 clear pairs of films rightly, and wrongly makes nitride faster than silica in dilute HF, and Ge slower than Si in H₂O₂.", "Water's own path also runs in such a bath, so a barrier above water's doesn't mean that this etchant slows the step."], "members": [{"member": "Si(OSi(OH)₃)(OH)₂–OSi(OH)₃", "ωB97M-V": 9.3, "PBE0-D3(BJ)": 14.3, "r²SCAN-D4": 6.4, "LC-ωPBE-D3(BJ)": 19.2, "ωB97M-V in C-PCM": 1.2}, {"member": "Si(OSi(OH)₃)₂(OH)–OSi(OH)₃", "ωB97M-V": 17.5, "PBE0-D3(BJ)": 21.8, "r²SCAN-D4": 13.7, "LC-ωPBE-D3(BJ)": 25.4, "ωB97M-V in C-PCM": 12.6}], "agreement": {"margin": 4.0, "all methods": {"on_each_member's_sign": {"agree": 1, "disagree": 0, "too_close_to_tell": 1}, "on_each_pair's_order": {"agree": 1, "disagree": 0}}, "PBE0-D3(BJ) against ωB97M-V": {"on_each_member's_sign": {"agree": 2, "disagree": 0}, "on_each_pair's_order": {"agree": 1, "disagree": 0}, "mean_difference": 4.65, "mean_absolute_difference_as_percent_of_the_mean_size": 34.7, "mean_absolute_difference_in_changes_between_members_as_percent_of_their_mean_size": 8.5}, "r²SCAN-D4 against ωB97M-V": {"on_each_member's_sign": {"agree": 2, "disagree": 0}, "on_each_pair's_order": {"agree": 1, "disagree": 0}, "mean_difference": -3.35, "mean_absolute_difference_as_percent_of_the_mean_size": 25.0, "mean_absolute_difference_in_changes_between_members_as_percent_of_their_mean_size": 11.0}, "LC-ωPBE-D3(BJ) against ωB97M-V": {"on_each_member's_sign": {"agree": 2, "disagree": 0}, "on_each_pair's_order": {"agree": 1, "disagree": 0}, "mean_difference": 8.9, "mean_absolute_difference_as_percent_of_the_mean_size": 66.4, "mean_absolute_difference_in_changes_between_members_as_percent_of_their_mean_size": 24.4}, "ωB97M-V in C-PCM against ωB97M-V": {"on_each_member's_sign": {"agree": 1, "disagree": 0, "too_close_to_tell": 1}, "on_each_pair's_order": {"agree": 1, "disagree": 0}, "mean_difference": -6.5, "mean_absolute_difference_as_percent_of_the_mean_size": 48.5, "mean_absolute_difference_in_changes_between_members_as_percent_of_their_mean_size": 39.0}}}]}